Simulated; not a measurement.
{"material": "amorphous Si₆₁N₃₉ at 2.018 g/cm³", "nominal_atomic_percent": {"N": 39.0, "Si": 61.0}, "how_its_cells_were_made": "Learned potentials, and not DFT, cooled six melts of 100 to 160 atoms. What became of them is those potentials' outcome in so small a cell, and needn't hold for a real film.", "remarks": ["Some of these results are doubtful; see the notes after them."], "no_result": "Its thermal conductivity was to be calculated by the theory of Allen and Feldman, in r²SCAN+rVV10 by the DFT code. Our mean needs 3 amorphous cells with a value, and it had 0.", "notes_on_the_results": {"remarks": ["At this density 6 of the 6 melts ended with a large hole, or with no network that runs through the cell in all three directions, and are left out."]}}